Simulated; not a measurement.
{"property": "local vibrational modes of a defect", "host": "Hf₀.₅Zr₀.₅O₂ in hafnia's polar orthorhombic form, with Hf and Zr in alternate (001) planes", "formula": "HfZrO4", "defect": "La on a site of Zr paired with an interstitial H", "symbol": "La_Zr–H_i", "charge": "-2", "space_group_of_the_host": "Pc", "series": ["Local modes of an interstitial H paired with another defect, in Hf₀.₅Zr₀.₅O₂ in hafnia's polar orthorhombic form, with Hf and Zr in alternate (001) planes", "Local modes of La_Zr–H_i in Hf₀.₅Zr₀.₅O₂ in hafnia's polar orthorhombic form, with Hf and Zr in alternate (001) planes, by charge", "Local modes of La_Zr–H_i(-2) across hosts"], "method": "Every value is calculated by DFT, and not measured, in the plane-wave PAW program VASP 6.6.1, and is in the meta-GGA r²SCAN unless it's under another method's name. The cell has 144 sites, on the lattice of r²SCAN in our DFT code, with one mean-value k-point, a cutoff of 500 eV and the PAW files H_GW, Hf_sv_GW, La_GW, O_GW_new and Zr_sv_GW. Its charge has a uniform background, and its forces no correction for that. Each run began with a rough one in PBEsol, from neutral atoms, whose mismatch in charge can set off a BRMIX warning there. The form and spin that it starts from were the lowest at this charge in HSE06, in a search of many sites, shapes and spins in our DFT code, on an earlier build, in which this charge is stable for some Fermi levels. That leaves out states whose carrier spreads into the host's bands. Such a search misses a lower form in about 4% of cases. r²SCAN relaxed that start, and moved the light atom (H#1) by ±0.02 Å along three axes. The other force constants began as the perfect supercell's in r²SCAN, with guessed springs for new bonds. Those that a local mode needs were then calculated, by further moves along it, until at least 95% of it lay along calculated moves. That analysis is by our own code. To compare methods, r²SCAN, the screened hybrid HSE06 and the GGAs PBEsol and RPBE were each set to relax the defect in a cell of 96 sites with one k-point, and to move it there along the highest of those modes, up to three (only the highest of a degenerate set), allowing for a small change in their shape. All keep that one lattice. Each method's own would change its values. There is no dispersion term, spin–orbit coupling, temperature or zero-point expansion of the lattice.", "lab_check": "For modes of H, r²SCAN passed a check against 43 measured lines, mostly stretches, in Si, Ge, III–V and II–VI compounds and oxides. Taking the anharmonic fundamental where one is given, it was 3.3% off on average and 12% at worst, and its changes between defects in one host were 15% off, with the right sign in all 61 that were over 3%. Ten of those stretches have only a harmonic value, which was 5% too high on average. With the same anharmonic shifts, HSE06 was about 4% off (mostly too high), PBEsol 6% (mostly too low) and RPBE 3%. Over both H and heavier atoms, 45 isotope shifts were 4.6% off. Most of the measured lines were read in abstracts, reviews and tables, and no mode in a gap of the host's bands was among them.", "known_error": "Most defects' modes in such crystals differ by under 3% between this cell and a smaller one. But among those for which the smaller was given up, as here, they differed by up to 15%, and no cell larger than this one was tried. Harder PAW files at 950 eV changed 115 defects' modes by 0.5% on average and 7% at most. Moving every atom changed three defects' by at most 0.2%. A mode near a band's edge can count as local in one cell and not in another, and one can be missed if it's weakly localised, above all in a gap, or if it lies mostly on a displaced neighbour. Under 1,000 cm⁻¹ HSE06's values, which come from its forces, are now and then rough. ", "definitions": "A local mode here lies outside the perfect crystal's phonon bands (over 1% above their top, or in a gap and 2.5% clear of them), and has at least 30% of its kinetic energy on the light atoms and their neighbours. The defect's other atoms may have modes of their own, which are given apart, and only where they were calculated and lie over 2% above the bands. The point group is that of the atoms within about 3 Å of the defect, to 0.05 Å. Modes that it makes degenerate are given as one, at their mean, since the cell's shape and its k-points can split them, and can lower the point group too. Wavenumbers are harmonic unless they're called anharmonic, and are for each element's commonest isotope. Whether a mode shows in infrared absorption or Raman scattering isn't calculated. A light atom's force constants and own wavenumbers are with every other atom held, along its three principal axes, and aren't lines of a spectrum. Its quartiles are those of the wavenumbers among which its kinetic energy along that axis is shared once all atoms move. Inside the host's bands these are rough, since they rest mostly on the perfect crystal's force constants, and are no sharp lines. A small v is a vacancy.", "notes": ["A smaller cell, of 96 sites, was tried first and given up. A light atom's bond came out 1.0% off the search's."], "structure_in_r²SCAN": {"shape": "One La lies on a 7-fold site of Zr, with 8 O at 2.32 to 3.06 Å and 1 H at 2.35 Å. One H lies between the sites, with 1 Hf at 2.04 Å, 1 Zr at 2.11 Å, 4 O at 2.21 to 2.31 Å and 1 La at 2.35 Å. Those two atoms are 2.35 Å apart. Of the host's other atoms, these have drawn together: Hf–O from 3.28 to 2.28 Å.", "point_group": "C1", "atoms_Å": {"H#1": "0.000 0.000 0.000", "Hf#2": "-0.119 0.280 2.016", "Zr#3": "2.054 0.241 -0.442", "O#4": "1.031 1.772 0.835", "O#5": "0.911 -0.958 -1.833", "O#6": "1.626 -0.809 1.376", "O#7": "-1.757 1.263 0.806", "La#8": "-0.359 -2.285 -0.419", "O#9": "-1.070 -1.463 1.715"}, "largest_force_left_eV/Å": 0.005}, "electrons_in_r²SCAN": {"net_spin_μB": 0, "least_gap_within_one_spin_at_the_k_point_eV": 4.09, "energies_of_other_net_spins_above_it_unrelaxed_with_96_sites_and_one_k_point_eV": {"2 μB": 4.27}}, "top_of_the_host's_phonon_bands_in_r²SCAN": "784 cm⁻¹, from the force constants of a perfect cell of 144 sites. Those lack the long-range field of the longest longitudinal optical waves, which may lie higher, or in a gap. Without that field a gap among the optical bands can also close, and a mode in it then isn't listed.", "local_modes": [{"r²SCAN_wavenumber_cm⁻¹": 1428, "degeneracy": 1, "lies": "82% above the host's phonon bands", "shares_of_its_kinetic_energy": {"H#1": 0.98}, "moves_for_a_longest_of_1": {"H#1": "0.00 0.64 0.76"}, "changes_of_bonds_with_those_moves": {"H#1–Hf#2": -0.85, "H#1–O#4": -0.83, "H#1–O#5": 0.91, "H#1–O#6": -0.24, "H#1–O#7": -0.63, "H#1–La#8": 0.76, "H#1–O#9": -0.15}, "isotopes_in_r²SCAN": [{"change": "D in place of H at H#1", "wavenumber_cm⁻¹": 1023, "shift_cm⁻¹": -404.5, "ratio_of_H's_to_D's": 1.395}], "by_method_with_96_sites_and_one_k_point_cm⁻¹": {"r²SCAN": 1412, "HSE06": 1429, "PBEsol": 1374, "RPBE": 1423}, "methods'_range_as_%_of_their_mean": 3.9}, {"r²SCAN_wavenumber_cm⁻¹": 1182, "degeneracy": 1, "lies": "51% above the host's phonon bands", "shares_of_its_kinetic_energy": {"H#1": 0.95, "O#6": 0.02}, "moves_for_a_longest_of_1": {"H#1": "-0.92 0.31 -0.26"}, "changes_of_bonds_with_those_moves": {"H#1–Hf#2": 0.16, "H#1–Zr#3": 0.8, "H#1–O#4": 0.28, "H#1–O#5": 0.3, "H#1–O#6": 0.96, "H#1–O#7": -0.81, "H#1–La#8": 0.11}, "isotopes_in_r²SCAN": [{"change": "D in place of H at H#1", "wavenumber_cm⁻¹": 864, "shift_cm⁻¹": -317.9, "ratio_of_H's_to_D's": 1.368}], "by_method_with_96_sites_and_one_k_point_cm⁻¹": {"r²SCAN": 1195, "HSE06": 1195, "PBEsol": 1167, "RPBE": 1193}, "methods'_range_as_%_of_their_mean": 2.4}, {"r²SCAN_wavenumber_cm⁻¹": 1127, "degeneracy": 1, "lies": "44% above the host's phonon bands", "shares_of_its_kinetic_energy": {"H#1": 0.93, "O#4": 0.03}, "moves_for_a_longest_of_1": {"H#1": "0.40 0.70 -0.59"}, "changes_of_bonds_with_those_moves": {"H#1–Hf#2": 0.52, "H#1–Zr#3": -0.59, "H#1–O#4": -0.56, "H#1–O#5": -0.36, "H#1–O#6": 0.34, "H#1–O#7": 0.14, "H#1–La#8": 0.64, "H#1–O#9": 1.02}, "isotopes_in_r²SCAN": [{"change": "D in place of H at H#1", "wavenumber_cm⁻¹": 837, "shift_cm⁻¹": -289.9, "ratio_of_H's_to_D's": 1.346}, {"change": "¹⁸O in place of ¹⁶O at O#4", "wavenumber_cm⁻¹": 1125, "shift_cm⁻¹": -1.7}], "by_method_with_96_sites_and_one_k_point_cm⁻¹": {"r²SCAN": 1128, "HSE06": 1143, "PBEsol": 1082, "RPBE": 1112}, "methods'_range_as_%_of_their_mean": 5.5}], "light_atoms_in_r²SCAN": [{"atom": "H#1", "neighbours_Å": {"Hf#2": 2.038, "Zr#3": 2.115, "O#4": 2.213, "O#5": 2.26, "O#6": 2.279, "O#7": 2.308, "La#8": 2.351, "O#9": 2.496}, "principal_axes": [{"axis": "0.01 0.64 0.77", "force_constant_eV/Å²": 7.41, "own_wavenumber_cm⁻¹": 1414, "quartiles_cm⁻¹": [1430, 1430, 1430]}, {"axis": "0.91 -0.32 0.26", "force_constant_eV/Å²": 4.97, "own_wavenumber_cm⁻¹": 1157, "quartiles_cm⁻¹": [1180, 1180, 1180]}, {"axis": "0.42 0.70 -0.58", "force_constant_eV/Å²": 4.45, "own_wavenumber_cm⁻¹": 1095, "quartiles_cm⁻¹": [1130, 1130, 1130]}], "harmonic_zero_point_energy_saved_by_D_meV": 66}], "bonds_by_method_with_96_sites_and_one_k_point_Å": {"H#1–Hf#2": {"r²SCAN": 2.043, "HSE06": 2.052, "PBEsol": 2.057, "RPBE": 2.041}}, "host_crystal": {"primitive_cell_Å": ["0.0000 5.0511 0.0000", "-0.0077 0.0000 5.0781", "5.2654 0.0000 -0.0080"], "supercell_matrices": {"144 sites": [[-2, 1, -1], [1, -2, -1], [-1, -2, 1]], "96 sites": [[0, 0, 2], [1, 2, 0], [-2, 0, 1]]}}, "run_times": ["r²SCAN relaxation, force constants and local modes, in VASP, in the small cell (97 atoms): 4,869 s on 16 vCPUs (AMD EPYC).", "r²SCAN relaxation, force constants and local modes, in VASP, in the main cell (145 atoms): 5,433 s on 16 vCPUs (AMD EPYC).", "r²SCAN relaxation and displacements, in VASP, in the small cell (97 atoms): 4,594 s on 16 vCPUs (Intel Xeon).", "another method's or cell's relaxation and displacements, in VASP, with no result as it passed its time limit: 43,204 s on 32 vCPUs (Intel Xeon).", "HSE06 relaxation and displacements, in VASP, in the small cell (97 atoms): 7,187 s on 60 vCPUs (AMD EPYC).", "PBEsol relaxation and displacements, in VASP, in the small cell (97 atoms): 1,779 s on 16 vCPUs (Intel Xeon).", "RPBE relaxation and displacements, in VASP, in the small cell (97 atoms): 2,235 s on 16 vCPUs (AMD EPYC).", "r²SCAN single point at another spin, in VASP, in the small cell (97 atoms): 689 s on 16 vCPUs (AMD EPYC)."]}